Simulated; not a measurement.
{"material": "P-6m2 TaN(10-10) on I4/mmm Ba₂SnO₄(001)", "family": "metals on semiconductors and insulators", "design": {"substrate": "Ba2SnO4", "film": "TaN P-6m2", "fit": 1}, "method": "One abrupt interface between two stoichiometric slabs in vacuum, at 0 K, with the film strained to the substrate. Indices are on the axes of each space group's standard setting. Each crystal was relaxed beforehand in r²SCAN+rVV10 in VASP. The learned potential PET-MAD ranked its faces and endings, and with D3 chose the arrangement, and but for magnetic metals and some other magnets set the film's thinning and inner displacements and each slab's far face, which DFT holds as they are. r²SCAN+rVV10 in our DFT code (PAW, 480 eV, dipole correction) relaxed up to 6 Å on each side of the interface, and the same atoms of each slab alone, for up to three pairs of endings. The values are those of the pair with the highest work of separation less the cost of its two cuts, which is the potential's less what the bare slabs gain in DFT. Band edges are those of the unstrained bulk crystals in HSE06, plus any spin–orbit shift from r²SCAN in VASP, lined up by the atoms' potentials in each slab's middle, and followed to the interface along any field there.", "check_against_measurements": {"summary": "The barriers were compared with published measurements on 249 pairs, whatever face was measured and with a pair's two barriers related by its measured gap, and were 0.45 eV off for electrons and 0.53 for holes (root mean square), with the largest misses on wide gaps. Their differences between two substrates under one metal beat predicting none, though for electrons only narrowly without the gaps of over 5 eV, but those between two metals on one substrate didn't: they were 0.44 eV off against 0.38, though 70% of those measured at 0.2 eV or more had the right sign. The works were compared with those of 62 pairs, mostly from liquid drops on ceramics or glass and then raised by 28% (the median by which the solid metals' calculated surface energies exceed their liquids' measured surface tensions), and were 0.76 J/m² too high on average, most of all on nitrides, SiC and diamond, and their differences were worse than predicting none (1.04 against 0.54 J/m²). The dipole is unchecked. Where two metals' barriers were calculated to differ by 0.65 eV or more, the measured difference was typically a third of that, so a ranking of metals is the calculation's, and may not hold in real contacts. The 25 electron barriers that were calculated at 0.6 eV or less, with 1.5 eV or more for holes, were 0.5 eV too low on average. About a fifth of the library was added after this comparison: most of its magnets, ordered alloys and semimetals, every crystal of over 24 atoms, and those with Pr, Nd or a noble gas. Eleven electron barriers with those metals, seven of them Cr's, were then 0.77 eV off, or 0.43 without Cr on BN, which was 2.2 eV too low. Three more were stopped unfinished.", "properties": {"electron barrier": {"bar": "missed, with an error in a change of substrate of 0.63 eV, against a bar of 0.40 and 1.31 for predicting no change", "least_change_taken_as_resolved": "0.65 eV"}, "hole barrier": {"bar": "missed, with an error in a change of substrate of 0.80 eV, against a bar of 0.40 and 1.71 for predicting no change", "least_change_taken_as_resolved": "0.8 eV"}}, "failed": {"a barrier's change between two metals on one substrate": "an error of 0.44 eV, against a bar of 0.40 and 0.38 for predicting no change", "work of separation": "an error in a change of 1.04 J/m², against a bar of 0.45 and 0.54 for predicting no change"}}, "known_limit": "Against measurements of liquid metals on crystals with a gap, this method's works of separation did worse than predicting no change. They are those of ideal, clean faces, and can be many times the measured ones, above all on diamond, SiC and nitrides. Our DFT code often warns that a k-mesh, which is shifted off Γ, lacks the crystal's symmetry. For 107 bulk crystals with that warning, the HSE06 gaps were within 0.1 eV of VASP's. Its effect on the slabs is untested.", "warnings": ["Nothing tests how far the two crystals would react in time, or whether this interface could be grown. Other faces, endings or oxygen contents can give very different values."], "substrate": {"formula": "Ba2SnO4", "space_group": "I4/mmm", "lattice_lengths_A": [4.144, 4.144, 13.277], "face": "(001)", "cells_in_the_ending": 1, "outer_planes_before_relaxing": "BaO, SnO₂ at 2.1 Å", "on_the_relaxed_bare_face": "each element's outermost atom lies at a depth of 0.0 Å for O, 0.1 Å for Ba and 2.0 Å for Sn", "hse06_gap_eV": 4.42, "r2scan_rvv10_gap_without_spin_orbit_coupling_eV": 3.47, "spin_orbit_coupling_included": true, "bare_ionisation_energy_eV": 4.86, "bare_electron_affinity_eV": 0.44}, "film": {"formula": "TaN", "space_group": "P-6m2", "lattice_lengths_A": [2.931, 2.931, 2.881], "face": "(10-10)", "cells_in_the_ending": 1, "outer_planes_before_relaxing": "N, Ta at 0.8 Å, N at 2.5 Å", "on_the_relaxed_bare_face": "each element's outermost atom lies at a depth of 0.0 Å for N and 0.6 Å for Ta", "note": "The lattice lengths are the unstrained crystal's, and the bare levels the strained film's.", "bare_work_function_eV": 5.42}, "fit": "2 cells of TaN(10-10) on 1 of Ba₂SnO₄(001), with [1-21-3] along [010], in 17.2 Å² and 41 atoms; the film is strained by +1.7% and +0.0% in the plane and −0.1% along its normal", "values": {"electron_barrier_eV": 1.35, "hole_barrier_eV": 3.07, "work_of_separation_J_per_m2": 0.72, "shortest_distance_across_A": 2.4, "interface_dipole_eV": 3.64}, "standard_errors": {}, "definitions": {"electron_barrier_eV": "The substrate's conduction edge less the Fermi level.", "hole_barrier_eV": "The Fermi level less the substrate's valence edge.", "work_of_separation_J_per_m2": "The energy to part the interface into two relaxed slabs, with the film still strained.", "shortest_distance_across_A": "The shortest distance between an atom of the substrate and one of the film.", "interface_dipole_eV": "How far joining raises the film's levels against the substrate's, from where a common vacuum level puts them."}, "search": ["the learned potential PET-MAD, with D3's dispersion, relaxed 32 placings, and has a work of separation of 1.35 J/m² for this one", "Ba₂SnO₄ ends, before relaxing and in one cell of its face, in BaO, SnO₂ at 2.1 Å", "TaN ends, before relaxing and in one cell of its face, in N, Ta at 0.8 Å, N at 2.5 Å"], "other_endings": [], "bonding": "shortest distance across 2.40 Å (Ta–O, the film's atom first); contacts within 1.17 times their covalent radii and 0.7 Å of both atoms' shortest: Ta–O 5.8 per nm² at 2.40 Å, N–Ba 23.3 per nm² at 3.12 Å, Ta–Ba 5.8 per nm² at 3.12 Å", "structure": {"cell_A": [[4.144, 0.0, 0.0], [0.0, 4.144, 0.0], [0.0, 0.0, 44.8]], "symbols": "O Ba Sn O O Ba O O Ba Sn O O Ba O O Ba Sn O O Ba O Ta N Ta N Ta N Ta N Ta N Ta N Ta N Ta N Ta N Ta N", "substrate_atoms": 21, "positions_from_the_learned_potential_A": [[4.14, 0.0, 7.16], [2.07, 2.07, 7.26], [4.14, 0.0, 9.2], [2.07, 0.0, 9.2], [4.14, 2.07, 9.2], [2.07, 2.07, 11.15], [4.14, 0.0, 11.27], [2.07, 2.07, 13.77], [0.0, 0.0, 13.89], [2.07, 2.07, 15.84], [0.0, 2.07, 15.84], [2.07, 0.0, 15.84], [4.14, 4.14, 17.78], [2.07, 2.07, 17.91], [0.0, 4.14, 20.46], [2.07, 2.07, 20.48], [0.0, 4.14, 22.48], [2.08, 4.14, 22.56], [0.0, 2.07, 22.56], [2.07, 2.07, 24.41], [0.0, 4.14, 24.67], [4.14, 4.14, 37.64], [2.06, 4.13, 36.83], [3.1, 1.02, 35.14], [1.03, 1.02, 34.29], [4.14, 4.13, 32.61], [2.07, 4.13, 31.77], [3.11, 1.02, 30.06], [1.09, 1.08, 29.27], [2.08, 2.06, 27.6], [2.08, 4.13, 26.74], [2.07, 2.06, 37.64], [4.14, 2.06, 36.83], [1.03, 3.1, 35.14], [3.1, 3.09, 34.29], [2.07, 2.06, 32.61], [4.14, 2.06, 31.77], [1.03, 3.09, 30.06], [3.05, 3.04, 29.28], [0.0, 4.14, 26.68], [0.0, 2.07, 26.74]], "relaxed_positions_A": [[4.14, 0.0, 7.16], [2.07, 2.07, 7.26], [4.14, 0.0, 9.2], [2.07, 0.0, 9.2], [4.14, 2.07, 9.2], [2.07, 2.07, 11.15], [4.14, 0.0, 11.27], [2.07, 2.07, 13.77], [0.0, 0.0, 13.89], [2.07, 2.07, 15.84], [0.0, 2.07, 15.84], [2.07, 0.0, 15.84], [4.14, 4.14, 17.78], [2.07, 2.07, 17.91], [0.0, 4.14, 20.42], [2.07, 2.07, 20.53], [0.0, 4.14, 22.49], [2.07, 4.14, 22.46], [0.0, 2.07, 22.46], [2.07, 2.07, 24.36], [0.0, 4.14, 24.57], [4.14, 4.15, 37.5], [2.07, 4.15, 36.69], [3.1, 1.04, 35.01], [1.03, 1.04, 34.15], [4.14, 4.14, 32.48], [2.07, 4.14, 31.63], [3.11, 1.03, 29.93], [1.08, 1.07, 29.14], [2.07, 2.07, 27.48], [2.07, 4.14, 26.69], [2.07, 2.08, 37.5], [4.14, 2.07, 36.69], [1.03, 3.11, 35.01], [3.1, 3.11, 34.15], [2.07, 2.07, 32.48], [4.14, 2.07, 31.63], [1.03, 3.11, 29.93], [3.07, 3.07, 29.14], [0.0, 4.14, 26.98], [0.0, 2.07, 26.69]], "largest_force_eV_per_A": 0.027}, "run_times": ["structure search with the learned potential PET-MAD and D3 (41 atoms): 99 s on 16 vCPUs (AMD EPYC).", "r²SCAN+rVV10 potentials and edges of a bulk crystal in our DFT code (7 atoms): 5 s on 16 vCPUs (AMD EPYC).", "HSE06 band edges of a bulk crystal in our DFT code (7 atoms): 8 s on 16 vCPUs (Intel Xeon).", "r²SCAN+rVV10 relaxation of a slab in our DFT code (41 atoms): 340 s on 16 vCPUs (AMD EPYC).", "r²SCAN+rVV10 single point of a slab in our DFT code, 3 runs (20 to 41 atoms): 15 to 56 s each on 16 vCPUs (AMD EPYC, Intel Xeon).", "r²SCAN+rVV10 relaxation of a slab in our DFT code, 2 runs (20 to 21 atoms): 26 to 30 s each on 16 vCPUs (Intel Xeon)."]}